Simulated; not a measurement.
{"subject": "Diffusion of C along the coincidence interface of Ir(111) with Al-terminated α-Al2O3(0001)", "series": ["Solutes and the host's own atoms diffusing along the coincidence interface of Ir(111) with Al-terminated α-Al2O3(0001), in which the moving element changes", "Diffusion of C along interfaces of Ir (fcc), in which the liner or cap changes"], "method": "Plane-wave PAW r²SCAN, at a cutoff of 570 eV, with no spin–orbit coupling, zero-point energy, tunnelling or entropy. The periodic cell has 152 sites and one defect, 9.4 Å from its images. Its size is fixed, as are the atoms at its second interface, 13.1 Å away through the Ir and 9.5 Å on the other side. The perfect crystal's cell has 108 sites, and meshes that are about as dense. A learned potential proposed the defect's forms and the hops between them, some of several atoms at once, from 4.5 Å into the Ir, where heights are negative, to 1.0 Å beyond the interface. The guest wasn't tried on the sites of the Al2O3 or inside that, where it may lie lower. An optimiser of ours then relaxed on r²SCAN's forces the forms that might be lowest, and the forms and saddles of the lowest routes, aiming at 0.03 eV/Å, on 6 k-points and with a Gaussian smearing of 0.25 eV. Those runs had no spin. Hops in which atoms pass from site to site in a ring round the cell were left out. Each relaxed hop was traced from end to end, in steps that move no atom by more than about 1 Å, so a short one may have no points but its ends and its top. No frequencies were calculated. Each energy is a single point on 36 k-points, with a search for lower electronic states, extrapolated from a smearing of 0.15 eV. There the program solves a few k-points and interpolates to the rest, and the search's trials take a coarser mesh. The other methods are such single points on r²SCAN's deciding structures, on 36 k-points, scaled to their own volume of Ir: PBEsol (510 eV, lengths × 0.9959) and RPBE (510 eV, lengths × 1.011). Lengths, charges and moments are r²SCAN's. A route is a chain of hops that carries C on without end, at least partly along the named direction, and its migration barrier is its highest point over that defect's lowest form. Each activation energy counts from the lowest state in its own cell, so where the interface binds the mover it can have a higher one than the crystal and still carry more. An activation energy adds the cost of forming that defect from the lowest state of C in the same cell, with the host's atoms taken from or given to the perfect crystal. C was made to travel only as an interstitial.", "known_errors": "In random cases without a gap, a second search, twice as hard and on another potential, changed the easiest direction's value by 0.03 eV on average (2% of the mean value), and by over 0.1 eV in 4 of 32, and the other direction's by 0.02 eV on average (1% of the mean value), and by over 0.1 eV in 3 of 32. In tests, mostly of metals' grain boundaries, a new search in a cell of about twice the area changed the easiest direction's value by 0.15 eV on average (8% of the mean value), and by over 0.1 eV in 7 of 12, and the other direction's by 0.13 eV on average (6% of the mean value), and by over 0.1 eV in 3 of 11. One ordered boundary or interface at 0 K isn't a real one, which is more disordered and has many routes.", "lab_check": "This sort missed its lab check, of activation energies along wires' interfaces. Differences between liners or caps were off by 0.39 eV, or 128% of their measured size. Real liners and caps are often amorphous, and ours are crystals.", "clean_interface": {"method": "r²SCAN", "surface_cells_of_wire_and_partner": [3, 1], "angle_between_their_shortest_lattice_vectors_deg": 30.0, "wire_strain_percent": 0, "partner_principal_strains_percent": [-1.1, -1.1], "wire_thickness_A": 13.1, "partner_thickness_A": 9.6, "wire_atoms_in_a_full_layer": 12, "wire_atoms_added_at_the_interface": 0, "wires_outer_layers": [{"atoms": 12, "spacing_from_the_partners_first_layer_A": 2.04}], "pairs_across_the_interface": {"Ir-Al": {"shortest_A": 2.61, "within_3.14_A": {"pairs_per_nm2": 15.6, "mean_A": 2.61}}, "Ir-O": {"shortest_A": 2.55}}, "work_of_separation_J_m2": 1.23, "work_of_parting_one_layer_within_the_wire_J_m2": 4.98, "found_by": "learned potentials' searches over translations and the number of the wire's atoms, with the lowest forms relaxed in r²SCAN. The orientation and termination were chosen, and the interface was kept sharp.", "works_between_the_materials": "They're of this form in a slab with the oxide's far face bare, since a second interface raises them."}, "in_the_perfect_crystal": [{"defect": "C on a site", "searched": {"PET-MAD": {"starts": 5, "forms": 1}, "r²SCAN": {"forms": 1}}, "forms": [{"form": "A", "C": {"neighbours_A": {"Ir": [1.99, 1.99, 1.99, 1.99, 2.05]}, "next_atom_beyond_those_A": 3.32, "Voronoi_volume_A3": 11.3, "from_the_nearest_Ir_site_A": 1.87, "Bader_charge_e": -0.59}, "over_the_lowest_form_eV": {"r²SCAN": 0.0}}], "lowest_form_over_the_lowest_state_of_C_here_eV": {"r²SCAN": 0.56, "PBEsol": 0.84, "RPBE": 0.58}}, {"defect": "C as an interstitial", "searched": {"PET-MAD": {"starts": 23, "forms": 2, "paths": 8}, "r²SCAN": {"forms": 2, "paths": 1}}, "forms": [{"form": "A", "C": {"neighbours_A": {"Ir": [2.03, 2.03, 2.03, 2.03, 2.03, 2.03]}, "next_atom_beyond_those_A": 3.37, "Voronoi_volume_A3": 8.4, "Bader_charge_e": -0.67}, "over_the_lowest_form_eV": {"r²SCAN": 0.0}}, {"form": "B", "C": {"neighbours_A": {"Ir": [1.9, 1.9, 1.9, 1.9]}, "next_atom_beyond_those_A": 3.2, "Voronoi_volume_A3": 10.2, "Bader_charge_e": -0.52}, "over_the_lowest_form_eV": {"r²SCAN": 0.63}}], "lowest_form_over_the_lowest_state_of_C_here_eV": {"r²SCAN": 0.0, "PBEsol": 0.0, "RPBE": 0.0}, "main_hops": [{"hop": 1, "between_forms": ["A", "B"], "atoms_that_move_A": [["C", 1.66]], "C_at_the_top": {"neighbours_A": {"Ir": [1.85, 1.85, 1.85]}, "next_atom_beyond_those_A": 2.44, "Voronoi_volume_A3": 9.5, "Bader_charge_e": -0.49}, "top_over_its_two_ends_eV": {"r²SCAN": [1.55, 0.92]}, "top_over_the_lowest_form_eV": {"r²SCAN": 1.55}}], "lowest_route_in_any_direction": {"hops_in_a_repeat": 2, "repeat_A": 2.72, "highest_hop": 1, "migration_barrier_eV": {"r²SCAN": 1.55, "PBEsol": 1.73, "RPBE": 1.49}}}], "at_the_interface": [{"defect": "C on a site", "searched": {"PET-MAD": {"starts": 20, "forms": 11}, "r²SCAN": {"forms": 4}}, "forms": [{"form": "A", "C": {"height_A": -2.09, "neighbours_A": {"Ir": [1.97, 1.98, 1.99, 1.99, 2.02]}, "next_atom_beyond_those_A": 3.29, "Voronoi_volume_A3": 10.9, "from_the_nearest_Ir_site_A": 1.87, "Bader_charge_e": -0.56}, "over_the_lowest_form_eV": {"r²SCAN": 0.0}}, {"form": "B", "C": {"height_A": -4.3, "neighbours_A": {"Ir": [1.99, 1.99, 1.99, 2.0, 2.03]}, "next_atom_beyond_those_A": 3.26, "Voronoi_volume_A3": 11.1, "from_the_nearest_Ir_site_A": 1.87, "Bader_charge_e": -0.59}, "over_the_lowest_form_eV": {"r²SCAN": 0.09}}], "lowest_form_over_the_lowest_state_of_C_here_eV": {"r²SCAN": 0.18, "PBEsol": 0.24, "RPBE": 0.04}}, {"defect": "C as an interstitial", "searched": {"PET-MAD": {"starts": 70, "forms": 15, "paths": 259}, "r²SCAN": {"forms": 13, "paths": 10, "further_tops_looked_at": 20}}, "forms": [{"form": "A", "C": {"height_A": -2.42, "neighbours_A": {"Ir": [1.83, 1.93, 1.93, 1.93]}, "next_atom_beyond_those_A": 3.02, "Voronoi_volume_A3": 10.1, "Bader_charge_e": -0.47}, "over_the_lowest_form_eV": {"r²SCAN": 0.0}}, {"form": "B", "C": {"height_A": -2.04, "neighbours_A": {"Ir": [2.01, 2.01, 2.02, 2.04, 2.09, 2.1]}, "next_atom_beyond_those_A": 3.3, "Voronoi_volume_A3": 8.5, "Bader_charge_e": -0.63}, "over_the_lowest_form_eV": {"r²SCAN": 0.11}}, {"form": "C", "C": {"height_A": -0.52, "neighbours_A": {"Ir": [1.85, 1.87, 1.87]}, "next_atom_beyond_those_A": 2.25, "Voronoi_volume_A3": 10.4, "Bader_charge_e": -0.61}, "over_the_lowest_form_eV": {"r²SCAN": 0.25}}, {"form": "D", "C": {"height_A": 0.18, "neighbours_A": {"O": [1.41]}, "next_atom_beyond_those_A": 1.87, "Voronoi_volume_A3": 8.8, "Bader_charge_e": 0.08}, "over_the_lowest_form_eV": {"r²SCAN": 0.45}}], "lowest_form_over_the_lowest_state_of_C_here_eV": {"r²SCAN": 0.0, "PBEsol": 0.0, "RPBE": 0.0}, "main_hops": [{"hop": 1, "between_forms": ["C", "B"], "atoms_that_move_A": [["C", 1.53]], "C_at_the_top": {"height_A": -1.18, "neighbours_A": {"Ir": [1.84, 1.9, 1.91]}, "next_atom_beyond_those_A": 2.51, "Voronoi_volume_A3": 10.5, "Bader_charge_e": -0.49}, "top_over_its_two_ends_eV": {"r²SCAN": [0.44, 0.58]}, "top_over_the_lowest_form_eV": {"r²SCAN": 0.69}}, {"hop": 2, "between_forms": ["A", "B"], "atoms_that_move_A": [["C", 1.58]], "C_at_the_top": {"height_A": -2.12, "neighbours_A": {"Ir": [1.8, 1.9, 1.91]}, "next_atom_beyond_those_A": 2.39, "Voronoi_volume_A3": 9.6, "Bader_charge_e": -0.48}, "top_over_its_two_ends_eV": {"r²SCAN": [0.76, 0.65]}, "top_over_the_lowest_form_eV": {"r²SCAN": 0.76}}, {"hop": 3, "between_forms": ["A", "B"], "atoms_that_move_A": [["C", 1.59]], "C_at_the_top": {"height_A": -2.12, "neighbours_A": {"Ir": [1.8, 1.9, 1.91]}, "next_atom_beyond_those_A": 2.38, "Voronoi_volume_A3": 9.6, "Bader_charge_e": -0.48}, "top_over_its_two_ends_eV": {"r²SCAN": [0.78, 0.67]}, "top_over_the_lowest_form_eV": {"r²SCAN": 0.78}}, {"hop": 4, "between_forms": ["D", "C"], "atoms_that_move_A": [["C", 0.89]], "C_at_the_top": {"height_A": -0.04, "neighbours_A": {"Ir": [1.85, 2.01, 2.02], "O": [1.88]}, "next_atom_beyond_those_A": 2.3, "Voronoi_volume_A3": 9.4, "Bader_charge_e": -0.4}, "top_over_its_two_ends_eV": {"r²SCAN": [0.36, 0.55]}, "top_over_the_lowest_form_eV": {"r²SCAN": 0.81}}], "lowest_route_along_[-101]": {"hops_in_a_repeat": 8, "repeat_A": {"[-101]": 4.08, "[1-21]": 2.36}, "highest_hop": 4, "migration_barrier_eV": {"r²SCAN": 0.81, "PBEsol": 0.67, "RPBE": 0.63}}, "lowest_route_along_[1-21]": {"hops_in_a_repeat": 8, "repeat_A": {"[-101]": 4.08, "[1-21]": 2.36}, "highest_hop": 4, "migration_barrier_eV": {"r²SCAN": 0.81, "PBEsol": 0.67, "RPBE": 0.63}}}], "result": {"in the perfect crystal": {"carried_in_r²SCAN_by": "C as an interstitial", "activation_energy_eV": {"r²SCAN": 1.55, "PBEsol": 1.73, "RPBE": 1.49}}, "along [-101]": {"carried_in_r²SCAN_by": "C as an interstitial", "activation_energy_eV": {"r²SCAN": 0.81, "PBEsol": 0.67, "RPBE": 0.63}}, "along [1-21]": {"carried_in_r²SCAN_by": "C as an interstitial", "activation_energy_eV": {"r²SCAN": 0.81, "PBEsol": 0.67, "RPBE": 0.63}}, "easiest_top_over_the_lowest_state_in_the_perfect_crystal_eV": {"r²SCAN": 0.55, "PBEsol": 0.72, "RPBE": 0.56}, "easiest_direction_less_the_perfect_crystal_eV": {"r²SCAN": -0.74, "PBEsol": -1.06, "RPBE": -0.86}, "with_the_segregation_energy_counted": {"about": "That difference plus the segregation energy is the change in the activation energy of the flux of C, while it's dilute and in equilibrium with the perfect crystal. A strongly bound one soon fills its sites, and then gains less.", "easiest_direction_less_the_perfect_crystal_eV": {"r²SCAN": -1.0, "PBEsol": -1.01, "RPBE": -0.93}, "agreement": "The methods agree on the sign. In r²SCAN, PBEsol and RPBE that flux has a lower activation energy along the interface. They span 0.08 eV, or 8% of the largest."}, "log10_rates": {"about": "The common logarithm of (kT/h) exp(−E/kT), per second, with that activation energy as E. The prefactor is assumed, and entropies and correlation are left out, so it may be off by a few powers of ten.", "at_100_C": {"easiest direction": {"r²SCAN": 2.0, "PBEsol": 3.8, "RPBE": 4.4, "spread": 2.4}, "perfect crystal": {"r²SCAN": -8.0, "PBEsol": -10.5, "RPBE": -7.2, "spread": 3.3}}, "at_400_C": {"easiest direction": {"r²SCAN": 7.1, "PBEsol": 8.1, "RPBE": 8.4, "spread": 1.3}, "perfect crystal": {"r²SCAN": 1.5, "PBEsol": 0.2, "RPBE": 2.0, "spread": 1.8}}}}, "structures": {"of": "C as an interstitial, at the interface, relaxed in r²SCAN", "cell_A": [[8.1561, 4.7089, 0.0], [-8.1561, 4.7089, 0.0], [0.0, 0.0, 22.6307]], "interface_at_z_A": 11.32, "symbols": "Ir Ir Ir O O O Al Ir Ir Ir O O O Al Ir Ir Ir O O O Al Ir Ir Ir O O O Al Ir Ir Ir Ir Ir Ir Ir Ir Ir Ir Ir Ir Ir Ir Ir Al O O O Al Al O O O Al Al O O O Al Al Ir Ir Ir Ir Ir Ir Ir Ir Ir Ir Ir Ir Ir Ir Ir Al O O O Al Al O O O Al Al O O O Al Al Ir Ir Ir Ir Ir Ir Ir Ir Ir Ir Ir Ir Ir Ir Ir Al O O O Al Al O O O Al Al O O O Al Al Ir Ir Ir Ir Ir Ir Ir Ir Ir Ir Ir Ir Ir Ir Ir Al O O O Al Al O O O Al Al O O O Al Al C", "lowest_form_A": [[0.06, 3.17, 21.89], [2.72, 3.08, 21.89], [1.31, 0.82, 21.89], [1.31, 0.86, 19.34], [2.68, 3.06, 19.34], [0.09, 3.15, 19.34], [-1.36, 2.36, 19.86], [-4.02, 5.52, 21.89], [-1.36, 5.43, 21.89], [-2.77, 3.17, 21.89], [-2.77, 3.21, 19.34], [-1.4, 5.41, 19.34], [-3.99, 5.5, 19.34], [-5.44, 4.71, 19.86], [4.14, 5.52, 21.89], [6.8, 5.43, 21.89], [5.38, 3.17, 21.89], [5.38, 3.21, 19.34], [6.76, 5.41, 19.34], [4.17, 5.5, 19.34], [2.72, 4.71, 19.86], [0.06, 7.88, 21.89], [2.72, 7.78, 21.89], [1.31, 5.53, 21.89], [1.31, 5.57, 19.34], [2.68, 7.77, 19.34], [0.09, 7.86, 19.34], [-1.36, 7.06, 19.86], [1.36, 2.35, 1.47], [-0.0, -0.0, 1.46], [-1.36, 2.35, 1.43], [-1.36, 3.91, 3.63], [-2.72, 1.57, 3.64], [-0.0, 1.57, 3.64], [-0.0, 3.13, 5.88], [-1.36, 0.79, 5.87], [1.38, 0.8, 5.84], [1.37, 2.37, 8.07], [0.13, 0.07, 8.05], [-1.36, 2.36, 8.09], [2.66, 1.54, 10.28], [1.39, 3.89, 10.29], [-0.01, 1.61, 10.31], [0.06, 0.03, 12.46], [1.42, 3.86, 12.86], [0.05, 1.69, 12.88], [2.63, 1.56, 12.87], [-1.36, 2.37, 13.78], [1.37, 2.37, 14.04], [-1.36, 0.9, 15.03], [-0.09, 3.09, 15.02], [-2.62, 3.1, 15.02], [0.01, 0.0, 15.87], [-1.35, 2.36, 16.35], [0.01, 1.46, 17.2], [2.81, 1.63, 17.2], [1.27, 3.98, 17.2], [1.36, 2.36, 18.18], [0.0, 0.0, 18.44], [-2.72, 4.71, 1.47], [-4.08, 2.35, 1.46], [-5.44, 4.71, 1.43], [-5.43, 6.28, 3.63], [-6.8, 3.92, 3.64], [-4.08, 3.92, 3.65], [-4.08, 5.49, 5.88], [-5.44, 3.14, 5.88], [-2.73, 3.13, 5.88], [-2.73, 4.69, 8.07], [-4.09, 2.37, 8.12], [-5.42, 4.71, 8.07], [-1.42, 3.89, 10.28], [-2.69, 6.23, 10.31], [-4.09, 3.97, 10.29], [-4.08, 2.36, 12.35], [-2.66, 6.22, 12.88], [-4.03, 4.01, 12.86], [-1.44, 3.92, 12.86], [-5.42, 4.71, 13.78], [-2.71, 4.71, 14.03], [-5.43, 3.25, 15.02], [-4.16, 5.44, 15.02], [-6.7, 5.45, 15.01], [-4.07, 2.36, 15.87], [-5.43, 4.71, 16.35], [-4.07, 3.82, 17.2], [-1.26, 3.99, 17.2], [-2.81, 6.33, 17.2], [-2.72, 4.71, 18.18], [-4.08, 2.36, 18.44], [5.44, 4.71, 1.47], [4.08, 2.35, 1.46], [2.72, 4.71, 1.43], [2.71, 6.28, 3.63], [1.36, 3.92, 3.64], [4.07, 3.92, 3.64], [4.04, 5.51, 5.83], [2.72, 3.14, 5.88], [5.43, 3.13, 5.87], [5.3, 4.78, 8.02], [4.07, 2.35, 8.12], [2.7, 4.71, 8.07], [6.7, 3.88, 10.73], [5.48, 6.24, 10.33], [4.05, 3.98, 10.31], [4.08, 2.36, 12.35], [5.49, 6.21, 12.88], [4.13, 4.0, 12.89], [6.74, 3.94, 12.96], [2.73, 4.71, 13.77], [5.44, 4.72, 14.07], [2.72, 3.25, 15.02], [3.99, 5.44, 15.02], [1.46, 5.44, 15.02], [4.08, 2.36, 15.87], [2.72, 4.71, 16.35], [4.09, 3.82, 17.2], [6.89, 3.99, 17.2], [5.34, 6.33, 17.2], [5.44, 4.71, 18.18], [4.08, 2.36, 18.44], [1.36, 7.06, 1.47], [-0.0, 4.71, 1.46], [-1.36, 7.06, 1.43], [-1.36, 8.63, 3.65], [-2.72, 6.28, 3.64], [-0.0, 6.28, 3.64], [0.0, 7.84, 5.87], [-1.36, 5.45, 5.83], [1.35, 5.49, 5.88], [1.36, 7.06, 8.08], [0.0, 4.69, 8.12], [-1.36, 6.91, 8.02], [2.65, 6.25, 10.28], [1.39, 8.6, 10.31], [-0.01, 6.34, 10.33], [0.01, 4.71, 12.35], [1.45, 8.55, 12.88], [0.04, 6.36, 12.88], [2.64, 6.27, 12.87], [-1.35, 7.05, 13.8], [1.37, 7.06, 14.04], [-1.36, 5.6, 15.02], [-0.08, 7.78, 15.03], [-2.62, 7.8, 15.04], [0.01, 4.71, 15.87], [-1.36, 7.07, 16.36], [0.01, 6.17, 17.2], [2.81, 6.34, 17.2], [1.27, 8.68, 17.2], [1.36, 7.06, 18.18], [0.0, 4.71, 18.44], [-1.37, -0.79, 8.9]], "top_of_the_easiest_route_A": [[0.06, 3.17, 21.89], [2.72, 3.08, 21.89], [1.31, 0.82, 21.89], [1.31, 0.86, 19.34], [2.68, 3.06, 19.34], [0.09, 3.15, 19.34], [-1.36, 2.36, 19.86], [-4.02, 5.52, 21.89], [-1.36, 5.43, 21.89], [-2.77, 3.17, 21.89], [-2.77, 3.21, 19.34], [-1.4, 5.41, 19.34], [-3.99, 5.5, 19.34], [-5.44, 4.71, 19.86], [4.14, 5.52, 21.89], [6.8, 5.43, 21.89], [5.38, 3.17, 21.89], [5.38, 3.21, 19.34], [6.76, 5.41, 19.34], [4.17, 5.5, 19.34], [2.72, 4.71, 19.86], [0.06, 7.88, 21.89], [2.72, 7.78, 21.89], [1.31, 5.53, 21.89], [1.31, 5.57, 19.34], [2.68, 7.77, 19.34], [0.09, 7.86, 19.34], [-1.36, 7.06, 19.86], [1.36, 2.32, 1.46], [0.0, -0.03, 1.46], [-1.36, 2.32, 1.42], [-1.36, 3.87, 3.63], [-2.71, 1.52, 3.63], [0.0, 1.52, 3.63], [0.01, 3.08, 5.85], [-1.34, 0.73, 5.85], [1.36, 0.72, 5.86], [1.37, 2.28, 8.03], [0.0, -0.08, 8.09], [-1.36, 2.27, 8.05], [2.68, 1.45, 10.24], [1.35, 3.8, 10.24], [0.01, 1.5, 10.24], [-0.04, 0.06, 12.36], [1.43, 3.92, 12.88], [0.04, 1.7, 12.9], [2.66, 1.64, 12.85], [-1.33, 2.44, 13.81], [1.37, 2.41, 14.02], [-1.35, 0.95, 15.07], [-0.08, 3.13, 15.03], [-2.61, 3.17, 15.05], [0.02, 0.05, 15.88], [-1.36, 2.39, 16.37], [0.01, 1.49, 17.21], [2.81, 1.65, 17.2], [1.26, 3.99, 17.22], [1.36, 2.37, 18.18], [0.0, 0.01, 18.44], [-2.72, 4.67, 1.46], [-4.08, 2.32, 1.46], [-5.44, 4.67, 1.42], [-5.43, 6.23, 3.63], [-6.79, 3.87, 3.64], [-4.08, 3.87, 3.63], [-4.07, 5.39, 5.82], [-5.44, 3.07, 5.87], [-2.71, 3.07, 5.87], [-2.71, 4.62, 8.05], [-4.07, 2.27, 8.08], [-5.44, 4.62, 8.06], [-1.4, 3.79, 10.27], [-2.67, 6.15, 10.24], [-4.07, 3.91, 10.28], [-4.08, 2.39, 12.42], [-2.7, 6.29, 12.84], [-4.04, 4.06, 12.85], [-1.44, 3.98, 12.86], [-5.44, 4.78, 13.74], [-2.72, 4.77, 14.02], [-5.45, 3.32, 15.03], [-4.17, 5.48, 15.0], [-6.69, 5.5, 15.01], [-4.08, 2.42, 15.88], [-5.43, 4.74, 16.34], [-4.08, 3.84, 17.21], [-1.26, 4.01, 17.21], [-2.82, 6.35, 17.2], [-2.72, 4.72, 18.18], [-4.08, 2.36, 18.45], [5.44, 4.68, 1.47], [4.08, 2.32, 1.46], [2.72, 4.68, 1.43], [2.72, 6.23, 3.63], [1.36, 3.88, 3.63], [4.08, 3.88, 3.63], [4.08, 5.44, 5.86], [2.72, 3.07, 5.85], [5.44, 3.07, 5.85], [5.45, 4.63, 8.0], [4.08, 2.21, 7.97], [2.72, 4.63, 8.0], [6.81, 3.8, 10.23], [5.5, 6.17, 10.32], [4.08, 3.68, 10.1], [4.08, 2.5, 12.33], [5.48, 6.3, 13.04], [4.11, 4.2, 12.93], [6.68, 3.98, 12.9], [2.68, 4.81, 13.86], [5.46, 4.81, 14.13], [2.72, 3.3, 15.02], [3.98, 5.48, 15.1], [1.44, 5.5, 15.07], [4.07, 2.39, 15.86], [2.72, 4.75, 16.39], [4.08, 3.83, 17.22], [6.89, 4.01, 17.21], [5.34, 6.36, 17.22], [5.44, 4.72, 18.18], [4.08, 2.36, 18.44], [1.36, 7.03, 1.46], [0.0, 4.68, 1.46], [-1.36, 7.03, 1.42], [-1.35, 8.58, 3.63], [-2.72, 6.23, 3.63], [0.0, 6.23, 3.63], [-0.0, 7.79, 5.85], [-1.35, 5.42, 5.86], [1.35, 5.44, 5.86], [1.38, 6.98, 8.06], [0.01, 4.62, 8.09], [-1.36, 6.98, 8.03], [2.67, 6.17, 10.32], [1.4, 8.5, 10.29], [0.0, 6.22, 10.24], [0.02, 4.77, 12.36], [1.4, 8.63, 12.84], [0.03, 6.41, 12.9], [2.62, 6.38, 13.02], [-1.37, 7.12, 13.76], [1.34, 7.14, 14.07], [-1.38, 5.66, 15.01], [-0.1, 7.85, 15.02], [-2.63, 7.85, 15.02], [-0.02, 4.75, 15.87], [-1.36, 7.1, 16.35], [-0.0, 6.2, 17.21], [2.8, 6.37, 17.22], [1.26, 8.71, 17.2], [1.36, 7.08, 18.18], [0.0, 4.72, 18.44], [4.1, 5.1, 11.28]]}, "run_times": ["search for forms and paths on the learned potential PET-MAD, 23 runs (108 to 153 atoms): 2 to 2,244 s each on 8 vCPUs (AMD EPYC, Intel Xeon).", "search for forms and paths on the learned potential PET-MAD (153 atoms): 2,642 s on 16 vCPUs (AMD EPYC).", "force constants on the learned potential PET-MAD, from which DFT's optimiser starts, 13 runs (152 to 153 atoms): 39 to 134 s each on 8 vCPUs (AMD EPYC, Intel Xeon).", "r²SCAN relaxations of forms, paths and saddles in the DFT code, 18 runs (152 to 153 atoms): 26 to 161 s each on one H100.", "r²SCAN single point, with a search for lower electronic states, in the DFT code, 10 runs (152 to 153 atoms): 48 to 55 s each on one H100.", "PBEsol stresses of the perfect crystal, for its lattice, in the DFT code (1 atoms): 5 s on 16 vCPUs (AMD EPYC).", "PBEsol single point, with a search for lower electronic states, in the DFT code, 7 runs (108 to 153 atoms): 24 to 33 s each on one H100.", "RPBE stresses of the perfect crystal, for its lattice, in the DFT code (1 atoms): 5 s on 16 vCPUs (AMD EPYC).", "RPBE single point, with a search for lower electronic states, in the DFT code, 7 runs (108 to 153 atoms): 24 to 35 s each on one H100.", "r²SCAN single point, with a search for lower electronic states, in the DFT code, 2 runs (108 to 152 atoms): 49 to 50 s each on one H200.", "PBEsol single point, with a search for lower electronic states, in the DFT code, 2 runs (108 to 152 atoms): 22 to 23 s each on one H200.", "RPBE single point, with a search for lower electronic states, in the DFT code, 2 runs (108 to 152 atoms): 22 to 24 s each on one H200.", "r²SCAN relaxations of forms, paths and saddles in the DFT code, 4 runs (108 to 109 atoms): 224 to 365 s each on 8 vCPUs (AMD EPYC).", "r²SCAN single point, with a search for lower electronic states, in the DFT code, 4 runs (108 to 109 atoms): 472 to 705 s each on 16 vCPUs (AMD EPYC 9755, Intel Xeon 6975P-C)."]}